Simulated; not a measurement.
{"material": "Fm-3m TaC(100) on P-3m1 AgScSe₂(10-10)", "family": "metals on semiconductors and insulators", "design": {"substrate": "AgScSe2", "film": "TaC", "fit": 1}, "method": "One abrupt interface between two stoichiometric slabs in vacuum, at 0 K, with the film strained to the substrate. Indices are on the axes of each space group's standard setting. Each crystal was relaxed beforehand in r²SCAN+rVV10 in VASP. The learned potential PET-MAD ranked its faces and endings, and with D3 chose the arrangement, and but for magnetic metals and some other magnets set the film's thinning and inner displacements and each slab's far face, which DFT holds as they are. r²SCAN+rVV10 in our DFT code (PAW, 480 eV, dipole correction) relaxed up to 6 Å on each side of the interface, and the same atoms of each slab alone, for up to three pairs of endings. The values are those of the pair with the highest work of separation less the cost of its two cuts, which is the potential's less what the bare slabs gain in DFT. Band edges are those of the unstrained bulk crystals in HSE06, plus any spin–orbit shift from r²SCAN in VASP, lined up by the atoms' potentials in each slab's middle, and followed to the interface along any field there.", "check_against_measurements": {"summary": "The barriers were compared with published measurements on 249 pairs, whatever face was measured and with a pair's two barriers related by its measured gap, and were 0.45 eV off for electrons and 0.53 for holes (root mean square), with the largest misses on wide gaps. Their differences between two substrates under one metal beat predicting none, though for electrons only narrowly without the gaps of over 5 eV, but those between two metals on one substrate didn't: they were 0.44 eV off against 0.38, though 70% of those measured at 0.2 eV or more had the right sign. The works were compared with those of 62 pairs, mostly from liquid drops on ceramics or glass and then raised by 28% (the median by which the solid metals' calculated surface energies exceed their liquids' measured surface tensions), and were 0.76 J/m² too high on average, most of all on nitrides, SiC and diamond, and their differences were worse than predicting none (1.04 against 0.54 J/m²). The dipole is unchecked. Where two metals' barriers were calculated to differ by 0.65 eV or more, the measured difference was typically a third of that, so a ranking of metals is the calculation's, and may not hold in real contacts. The 25 electron barriers that were calculated at 0.6 eV or less, with 1.5 eV or more for holes, were 0.5 eV too low on average. About a fifth of the library was added after this comparison: most of its magnets, ordered alloys and semimetals, every crystal of over 24 atoms, and those with Pr, Nd or a noble gas. Eleven electron barriers with those metals, seven of them Cr's, were then 0.77 eV off, or 0.43 without Cr on BN, which was 2.2 eV too low. Three more were stopped unfinished.", "properties": {"electron barrier": {"bar": "missed, with an error in a change of substrate of 0.63 eV, against a bar of 0.40 and 1.31 for predicting no change", "least_change_taken_as_resolved": "0.65 eV"}, "hole barrier": {"bar": "missed, with an error in a change of substrate of 0.80 eV, against a bar of 0.40 and 1.71 for predicting no change", "least_change_taken_as_resolved": "0.8 eV"}}, "failed": {"a barrier's change between two metals on one substrate": "an error of 0.44 eV, against a bar of 0.40 and 0.38 for predicting no change", "work of separation": "an error in a change of 1.04 J/m², against a bar of 0.45 and 0.54 for predicting no change"}}, "warnings": ["Nothing tests how far the two crystals would react in time, or whether this interface could be grown. Other faces, endings or oxygen contents can give very different values."], "caution": "Some of these results are doubtful; see the notes after them.", "substrate": {"formula": "AgScSe2", "space_group": "P-3m1", "lattice_lengths_A": [3.885, 3.885, 6.591], "face": "(10-10)", "cells_in_the_ending": 1, "outer_planes_before_relaxing": "Se, AgSc at 1.1 Å, Se at 2.2 Å", "on_the_relaxed_bare_face": "each element's outermost atom lies at a depth of 0.0 Å for Se, 1.2 Å for Ag and 1.2 Å for Sc", "hse06_gap_eV": 1.35, "r2scan_rvv10_gap_without_spin_orbit_coupling_eV": 0.91, "spin_orbit_coupling_included": true, "bare_ionisation_energy_eV": 5.79, "bare_electron_affinity_eV": 4.44}, "film": {"formula": "TaC", "space_group": "Fm-3m", "lattice_lengths_A": [4.455, 4.455, 4.455], "face": "(100)", "cells_in_the_ending": 1, "outer_planes_before_relaxing": "TaC, TaC at 2.2 Å", "on_the_relaxed_bare_face": "each element's outermost atom lies at a depth of 0.0 Å for C and 0.2 Å for Ta", "note": "The lattice lengths are the unstrained crystal's, and the bare levels the strained film's.", "bare_work_function_eV": 3.7}, "fit": "10 cells of TaC(100) on 4 of AgScSe₂(10-10), with [011] along [0001], in 102.4 Å² and 232 atoms; the film is strained by +4.6% and −1.3% in the plane and −0.3% along its normal", "values": {"electron_barrier_eV": 0.82, "hole_barrier_eV": 0.53, "work_of_separation_J_per_m2": 0.96, "shortest_distance_across_A": 2.31, "interface_dipole_eV": -1.57}, "standard_errors": {}, "definitions": {"electron_barrier_eV": "The substrate's conduction edge less the Fermi level.", "hole_barrier_eV": "The Fermi level less the substrate's valence edge.", "work_of_separation_J_per_m2": "The energy to part the interface into two relaxed slabs, with the film still strained.", "shortest_distance_across_A": "The shortest distance between an atom of the substrate and one of the film.", "interface_dipole_eV": "How far joining raises the film's levels against the substrate's, from where a common vacuum level puts them."}, "search": ["the learned potential PET-MAD, with D3's dispersion, relaxed 32 placings, and has a work of separation of 1.01 J/m² for this one", "AgScSe₂ ends, before relaxing and in one cell of its face, in Se, AgSc at 1.1 Å, Se at 2.2 Å", "TaC ends, before relaxing and in one cell of its face, in TaC, TaC at 2.2 Å"], "other_endings": [], "bonding": "shortest distance across 2.31 Å (C–Ag, the film's atom first); contacts within 1.17 times their covalent radii and 0.7 Å of both atoms' shortest: C–Ag 2.0 per nm² at 2.31 Å, Ta–Se 4.9 per nm² at 2.64–2.90 Å, C–Sc 2.0 per nm² at 2.75–2.76 Å, Ta–Ag 5.9 per nm² at 2.93–3.27 Å", "structure": {"cell_A": [[0.0, 6.591, 0.0], [-15.54, 0.0, 0.0], [0.0, 0.0, 50.4]], "symbols": "Se Ag Sc Se Se Ag Sc Se Se Ag Sc Se Se Ag Sc Se Se Ag Sc Se Se Ag Sc Se Se Ag Sc Se Se Ag Sc Se Se Ag Sc Se Se Ag Sc Se Se Ag Sc Se Se Ag Sc Se Se Ag Sc Se Se Ag Sc Se Se Ag Sc Se Se Ag Sc Se Se Ag Sc Se Se Ag Sc Se Se Ag Sc Se Se Ag Sc Se Se Ag Sc Se Se Ag Sc Se Se Ag Sc Se Se Ag Sc Se Se Ag Sc Se Se Ag Sc Se Se Ag Sc Se Se Ag Sc Se Ta C Ta C Ta C Ta C Ta C Ta C Ta C Ta C Ta C Ta C Ta C Ta C Ta C Ta C Ta C Ta C Ta C Ta C Ta C Ta C Ta C Ta C Ta C Ta C Ta C Ta C Ta C Ta C Ta C Ta C Ta C Ta C Ta C Ta C Ta C Ta C Ta C Ta C Ta C Ta C Ta C Ta C Ta C Ta C Ta C Ta C Ta C Ta C Ta C Ta C Ta C Ta C Ta C Ta C Ta C Ta C Ta C Ta C Ta C Ta C", "substrate_atoms": 112, "positions_from_the_learned_potential_A": [[-9.71, 1.6, 7.57], [-11.66, 6.53, 8.81], [-11.66, 2.93, 8.76], [-9.71, 4.68, 9.67], [-11.66, 1.69, 11.05], [-9.71, 6.48, 11.99], [-9.71, 3.29, 12.05], [-11.66, 4.83, 13.17], [-9.71, 1.76, 14.29], [-11.66, 0.0, 15.41], [-11.66, 3.3, 15.41], [-9.71, 4.83, 16.53], [-11.66, 1.76, 17.65], [-9.71, 0.0, 18.77], [-9.71, 3.3, 18.77], [-7.77, 4.83, 19.9], [-9.71, 1.76, 21.02], [-11.66, 0.0, 22.14], [-11.66, 3.3, 22.14], [-9.71, 4.83, 23.26], [-11.66, 1.76, 24.38], [-9.72, 0.1, 25.65], [-9.71, 3.36, 25.42], [-7.78, 4.87, 26.43], [-9.71, 2.1, 27.84], [-11.59, 0.89, 29.39], [-11.55, 3.74, 29.0], [-9.71, 5.51, 29.08], [-5.83, 1.6, 7.57], [-7.77, 6.53, 8.81], [-7.77, 2.93, 8.76], [-5.83, 4.68, 9.67], [-7.77, 1.69, 11.05], [-5.83, 6.48, 11.99], [-5.83, 3.29, 12.05], [-7.77, 4.83, 13.17], [-5.83, 1.76, 14.29], [-7.77, 0.0, 15.41], [-7.77, 3.3, 15.41], [-5.83, 4.83, 16.53], [-7.77, 1.76, 17.65], [-5.83, 0.0, 18.77], [-5.83, 3.3, 18.77], [-3.89, 4.83, 19.9], [-5.83, 1.76, 21.02], [-7.77, 0.0, 22.14], [-7.77, 3.3, 22.14], [-5.83, 4.83, 23.26], [-7.77, 1.76, 24.38], [-5.82, 0.1, 25.66], [-5.84, 3.36, 25.45], [-3.88, 4.87, 26.57], [-5.89, 2.09, 27.9], [-7.84, 0.89, 29.39], [-7.88, 3.73, 29.0], [-6.0, 5.48, 29.14], [-1.94, 1.6, 7.57], [-3.89, 6.53, 8.81], [-3.89, 2.93, 8.76], [-1.94, 4.68, 9.67], [-3.89, 1.69, 11.05], [-1.94, 6.48, 11.99], [-1.94, 3.29, 12.05], [-3.89, 4.83, 13.17], [-1.94, 1.76, 14.29], [-3.89, 0.0, 15.41], [-3.89, 3.3, 15.41], [-1.94, 4.83, 16.53], [-3.89, 1.76, 17.65], [-1.94, 0.0, 18.77], [-1.94, 3.3, 18.77], [-0.0, 4.83, 19.9], [-1.94, 1.76, 21.02], [-3.89, 0.0, 22.14], [-3.89, 3.3, 22.14], [-1.94, 4.83, 23.26], [-3.89, 1.76, 24.38], [-1.95, 0.16, 25.82], [-1.95, 3.36, 25.49], [-0.01, 4.88, 26.57], [-1.94, 2.1, 28.01], [-3.92, 0.68, 29.22], [-4.09, 3.7, 29.03], [-1.95, 5.35, 29.44], [-13.6, 1.6, 7.57], [-0.0, 6.53, 8.81], [-0.0, 2.93, 8.76], [-13.6, 4.68, 9.67], [-0.0, 1.69, 11.05], [-13.6, 6.48, 11.99], [-13.6, 3.29, 12.05], [-15.54, 4.83, 13.17], [-13.6, 1.76, 14.29], [-15.54, 0.0, 15.41], [-15.54, 3.3, 15.41], [-13.6, 4.83, 16.53], [-15.54, 1.76, 17.65], [-13.6, 0.0, 18.77], [-13.6, 3.3, 18.77], [-11.66, 4.83, 19.9], [-13.6, 1.76, 21.02], [-15.54, 0.0, 22.14], [-15.54, 3.3, 22.14], [-13.6, 4.83, 23.26], [-15.54, 1.76, 24.38], [-13.62, 0.1, 25.66], [-13.59, 3.36, 25.45], [-11.65, 4.87, 26.43], [-13.54, 2.1, 27.91], [-15.51, 0.68, 29.21], [-15.35, 3.7, 29.02], [-13.43, 5.48, 29.14], [-1.94, 3.72, 42.62], [-0.39, 2.07, 42.83], [-3.5, 2.07, 40.49], [-1.94, 3.71, 40.57], [-1.95, 3.71, 38.33], [-3.5, 5.36, 38.33], [-3.51, 2.08, 36.14], [-1.95, 3.71, 36.16], [-1.94, 3.74, 34.0], [-3.51, 2.07, 33.95], [-3.46, 2.06, 31.92], [-1.94, 3.63, 31.76], [-14.37, 3.72, 42.62], [-12.82, 2.07, 42.83], [-0.39, 2.07, 40.49], [-14.38, 3.71, 40.57], [-14.38, 3.71, 38.33], [-0.39, 5.36, 38.33], [-0.38, 2.07, 36.14], [-14.37, 3.71, 36.12], [-14.38, 3.77, 33.9], [-0.38, 2.07, 33.95], [-0.42, 2.06, 31.92], [-14.45, 3.68, 31.55], [-11.27, 3.72, 42.62], [-9.71, 2.07, 42.83], [-12.82, 2.07, 40.49], [-11.27, 3.71, 40.57], [-11.27, 3.71, 38.33], [-12.82, 5.36, 38.33], [-12.82, 2.07, 36.09], [-11.27, 3.71, 36.09], [-11.28, 3.77, 33.84], [-12.83, 2.07, 33.87], [-12.9, 2.07, 31.82], [-11.31, 3.68, 31.48], [-8.16, 3.72, 42.62], [-6.6, 2.07, 42.83], [-9.72, 2.07, 40.49], [-8.16, 3.71, 40.57], [-8.16, 3.71, 38.33], [-9.72, 5.36, 38.33], [-9.72, 2.07, 36.07], [-8.17, 3.71, 36.09], [-8.15, 3.77, 33.83], [-9.72, 2.07, 33.84], [-9.71, 2.04, 31.78], [-8.12, 3.68, 31.48], [-5.05, 3.72, 42.62], [-3.5, 2.07, 42.83], [-6.61, 2.07, 40.49], [-5.05, 3.71, 40.57], [-5.05, 3.71, 38.33], [-6.61, 5.36, 38.33], [-6.61, 2.07, 36.09], [-5.06, 3.71, 36.12], [-5.05, 3.77, 33.9], [-6.6, 2.07, 33.87], [-6.53, 2.07, 31.82], [-4.97, 3.68, 31.55], [-1.94, 0.42, 42.62], [-0.39, 5.36, 42.83], [-3.5, 5.36, 40.49], [-1.94, 0.42, 40.57], [-1.95, 0.42, 38.33], [-3.5, 2.07, 38.33], [-3.51, 5.36, 36.13], [-1.95, 0.42, 36.18], [-1.95, 0.39, 34.03], [-3.49, 5.36, 33.91], [-3.44, 5.38, 31.8], [-1.94, 0.49, 31.8], [-14.37, 0.42, 42.62], [-12.82, 5.36, 42.83], [-0.39, 5.36, 40.49], [-14.38, 0.42, 40.57], [-14.38, 0.42, 38.33], [-0.39, 2.07, 38.33], [-0.38, 5.36, 36.12], [-14.38, 0.42, 36.15], [-14.37, 0.37, 33.97], [-0.4, 5.36, 33.91], [-0.44, 5.38, 31.79], [-14.42, 0.44, 31.67], [-11.27, 0.42, 42.62], [-9.71, 5.36, 42.83], [-12.82, 5.36, 40.49], [-11.27, 0.42, 40.57], [-11.27, 0.42, 38.33], [-12.82, 2.07, 38.33], [-12.81, 5.35, 36.1], [-11.27, 0.42, 36.12], [-11.28, 0.37, 33.92], [-12.83, 5.36, 33.88], [-12.88, 5.35, 31.72], [-11.29, 0.43, 31.62], [-8.16, 0.42, 42.62], [-6.6, 5.36, 42.83], [-9.72, 5.36, 40.49], [-8.16, 0.42, 40.57], [-8.16, 0.42, 38.33], [-9.72, 2.07, 38.33], [-9.72, 5.36, 36.09], [-8.17, 0.42, 36.12], [-8.16, 0.36, 33.92], [-9.72, 5.36, 33.87], [-9.71, 5.31, 31.69], [-8.14, 0.42, 31.63], [-5.05, 0.42, 42.62], [-3.5, 5.36, 42.83], [-6.61, 5.36, 40.49], [-5.05, 0.42, 40.57], [-5.05, 0.42, 38.33], [-6.61, 2.07, 38.33], [-6.62, 5.36, 36.1], [-5.06, 0.42, 36.15], [-5.06, 0.38, 33.97], [-6.6, 5.36, 33.88], [-6.54, 5.35, 31.72], [-5.0, 0.44, 31.67]], "relaxed_positions_A": [[-9.71, 1.6, 7.57], [-11.66, 6.53, 8.81], [-11.66, 2.93, 8.76], [-9.71, 4.68, 9.67], [-11.66, 1.69, 11.05], [-9.71, 6.48, 11.99], [-9.71, 3.29, 12.05], [-11.66, 4.83, 13.17], [-9.71, 1.76, 14.29], [-11.66, 0.0, 15.41], [-11.66, 3.3, 15.41], [-9.71, 4.83, 16.53], [-11.66, 1.76, 17.65], [-9.71, 0.0, 18.77], [-9.71, 3.3, 18.77], [-7.77, 4.83, 19.9], [-9.71, 1.76, 21.02], [-11.66, 0.0, 22.14], [-11.66, 3.3, 22.14], [-9.71, 4.83, 23.26], [-11.66, 1.76, 24.38], [-9.71, 0.14, 25.71], [-9.71, 3.37, 25.45], [-7.78, 4.89, 26.47], [-9.71, 2.05, 27.9], [-11.62, 0.89, 29.58], [-11.58, 3.74, 28.96], [-9.71, 5.48, 29.23], [-5.83, 1.6, 7.57], [-7.77, 6.53, 8.81], [-7.77, 2.93, 8.76], [-5.83, 4.68, 9.67], [-7.77, 1.69, 11.05], [-5.83, 6.48, 11.99], [-5.83, 3.29, 12.05], [-7.77, 4.83, 13.17], [-5.83, 1.76, 14.29], [-7.77, 0.0, 15.41], [-7.77, 3.3, 15.41], [-5.83, 4.83, 16.53], [-7.77, 1.76, 17.65], [-5.83, 0.0, 18.77], [-5.83, 3.3, 18.77], [-3.89, 4.83, 19.9], [-5.83, 1.76, 21.02], [-7.77, 0.0, 22.14], [-7.77, 3.3, 22.14], [-5.83, 4.83, 23.26], [-7.77, 1.76, 24.38], [-5.89, 0.16, 25.73], [-5.86, 3.36, 25.44], [-3.88, 4.94, 26.45], [-5.87, 2.03, 27.91], [-7.8, 0.89, 29.58], [-7.84, 3.74, 28.96], [-5.93, 5.4, 29.31], [-1.94, 1.6, 7.57], [-3.89, 6.53, 8.81], [-3.89, 2.93, 8.76], [-1.94, 4.68, 9.67], [-3.89, 1.69, 11.05], [-1.94, 6.48, 11.99], [-1.94, 3.29, 12.05], [-3.89, 4.83, 13.17], [-1.94, 1.76, 14.29], [-3.89, 0.0, 15.41], [-3.89, 3.3, 15.41], [-1.94, 4.83, 16.53], [-3.89, 1.76, 17.65], [-1.94, 0.0, 18.77], [-1.94, 3.3, 18.77], [0.0, 4.83, 19.9], [-1.94, 1.76, 21.02], [-3.89, 0.0, 22.14], [-3.89, 3.3, 22.14], [-1.94, 4.83, 23.26], [-3.89, 1.76, 24.38], [-1.94, 0.18, 25.7], [-1.94, 3.34, 25.43], [-0.0, 4.94, 26.45], [-1.94, 2.0, 27.92], [-3.94, 0.76, 29.47], [-3.95, 3.72, 28.73], [-1.94, 5.31, 29.5], [-13.6, 1.6, 7.57], [-0.0, 6.53, 8.81], [-0.0, 2.93, 8.76], [-13.6, 4.68, 9.67], [-0.0, 1.69, 11.05], [-13.6, 6.48, 11.99], [-13.6, 3.29, 12.05], [-15.54, 4.83, 13.17], [-13.6, 1.76, 14.29], [-15.54, 0.0, 15.41], [-15.54, 3.3, 15.41], [-13.6, 4.83, 16.53], [-15.54, 1.76, 17.65], [-13.6, 0.0, 18.77], [-13.6, 3.3, 18.77], [-11.66, 4.83, 19.9], [-13.6, 1.76, 21.02], [-15.54, 0.0, 22.14], [-15.54, 3.3, 22.14], [-13.6, 4.83, 23.26], [-15.54, 1.76, 24.38], [-13.54, 0.16, 25.72], [-13.56, 3.36, 25.44], [-11.65, 4.89, 26.47], [-13.55, 2.03, 27.91], [-15.49, 0.76, 29.47], [-15.48, 3.72, 28.73], [-13.5, 5.4, 29.31], [-1.94, 3.69, 42.79], [-0.38, 2.04, 43.0], [-3.5, 2.04, 40.67], [-1.94, 3.68, 40.74], [-1.94, 3.68, 38.5], [-3.5, 5.33, 38.5], [-3.51, 2.04, 36.31], [-1.94, 3.67, 36.33], [-1.94, 3.75, 34.16], [-3.5, 2.04, 34.11], [-3.46, 2.05, 32.05], [-1.94, 3.62, 31.96], [-14.37, 3.69, 42.79], [-12.82, 2.04, 43.0], [-0.39, 2.04, 40.67], [-14.37, 3.68, 40.74], [-14.38, 3.68, 38.5], [-0.39, 5.33, 38.5], [-0.38, 2.04, 36.31], [-14.37, 3.67, 36.31], [-14.38, 3.77, 34.12], [-0.39, 2.04, 34.11], [-0.43, 2.05, 32.05], [-14.43, 3.65, 31.83], [-11.26, 3.69, 42.79], [-9.71, 2.04, 43.0], [-12.82, 2.04, 40.67], [-11.27, 3.68, 40.74], [-11.27, 3.68, 38.5], [-12.82, 5.33, 38.5], [-12.82, 2.04, 36.26], [-11.26, 3.67, 36.28], [-11.27, 3.78, 34.04], [-12.82, 2.04, 34.05], [-12.9, 2.05, 32.0], [-11.3, 3.66, 31.7], [-8.15, 3.69, 42.79], [-6.6, 2.04, 43.0], [-9.71, 2.04, 40.67], [-8.16, 3.68, 40.74], [-8.16, 3.68, 38.5], [-9.71, 5.33, 38.5], [-9.71, 2.04, 36.25], [-8.17, 3.67, 36.28], [-8.16, 3.78, 34.04], [-9.71, 2.04, 34.01], [-9.71, 2.03, 31.95], [-8.13, 3.66, 31.7], [-5.05, 3.69, 42.79], [-3.49, 2.04, 43.0], [-6.6, 2.04, 40.67], [-5.05, 3.68, 40.74], [-5.05, 3.68, 38.5], [-6.61, 5.33, 38.5], [-6.61, 2.04, 36.26], [-5.06, 3.67, 36.31], [-5.05, 3.77, 34.12], [-6.61, 2.04, 34.05], [-6.53, 2.05, 32.0], [-5.0, 3.65, 31.83], [-1.94, 0.39, 42.79], [-0.38, 5.33, 43.0], [-3.5, 5.33, 40.67], [-1.94, 0.39, 40.74], [-1.94, 0.39, 38.5], [-3.5, 2.04, 38.5], [-3.51, 5.33, 36.29], [-1.94, 0.4, 36.33], [-1.94, 0.32, 34.16], [-3.49, 5.33, 34.09], [-3.44, 5.33, 31.98], [-1.94, 0.46, 31.97], [-14.37, 0.39, 42.79], [-12.82, 5.33, 43.0], [-0.39, 5.33, 40.67], [-14.37, 0.39, 40.74], [-14.38, 0.39, 38.5], [-0.39, 2.04, 38.5], [-0.38, 5.33, 36.29], [-14.37, 0.4, 36.31], [-14.38, 0.3, 34.12], [-0.4, 5.33, 34.09], [-0.45, 5.33, 31.98], [-14.41, 0.43, 31.86], [-11.26, 0.39, 42.79], [-9.71, 5.33, 43.0], [-12.82, 5.33, 40.67], [-11.27, 0.39, 40.74], [-11.27, 0.39, 38.5], [-12.82, 2.04, 38.5], [-12.81, 5.32, 36.27], [-11.26, 0.4, 36.28], [-11.27, 0.29, 34.07], [-12.83, 5.33, 34.07], [-12.89, 5.31, 31.91], [-11.28, 0.41, 31.82], [-8.15, 0.39, 42.79], [-6.6, 5.33, 43.0], [-9.71, 5.33, 40.67], [-8.16, 0.39, 40.74], [-8.16, 0.39, 38.5], [-9.71, 2.04, 38.5], [-9.71, 5.32, 36.25], [-8.16, 0.4, 36.28], [-8.15, 0.29, 34.07], [-9.71, 5.33, 34.04], [-9.71, 5.28, 31.87], [-8.14, 0.41, 31.82], [-5.05, 0.39, 42.79], [-3.49, 5.33, 43.0], [-6.6, 5.33, 40.67], [-5.05, 0.39, 40.74], [-5.05, 0.39, 38.5], [-6.61, 2.04, 38.5], [-6.62, 5.32, 36.27], [-5.06, 0.4, 36.31], [-5.05, 0.3, 34.12], [-6.6, 5.33, 34.07], [-6.54, 5.31, 31.91], [-5.01, 0.43, 31.86]], "largest_force_eV_per_A": 0.042}, "notes_on_the_results": {"known_limit": "Against measurements of liquid metals on crystals with a gap, this method's works of separation did worse than predicting no change. They are those of ideal, clean faces, and can be many times the measured ones, above all on diamond, SiC and nitrides. "}, "run_times": ["structure search with the learned potential PET-MAD and D3 (232 atoms): 377 s on 16 vCPUs (AMD EPYC).", "r²SCAN+rVV10 potentials and edges of a bulk crystal in our DFT code (4 atoms): 3 s on 16 vCPUs (AMD EPYC).", "HSE06 band edges of a bulk crystal in our DFT code (4 atoms): 14 s on 16 vCPUs (AMD EPYC).", "r²SCAN+rVV10 relaxation of a slab in our DFT code, 4 runs (112 to 232 atoms): 80 to 3,769 s each on 16 vCPUs (AMD EPYC, Intel Xeon).", "r²SCAN+rVV10 single point of a slab in our DFT code (232 atoms): 557 s on 60 vCPUs (Intel Xeon).", "r²SCAN+rVV10 single point of a slab in our DFT code, 2 runs (112 to 120 atoms): 43 to 258 s each on 16 vCPUs (AMD EPYC, Intel Xeon)."]}